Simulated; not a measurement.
{"material": "Fm-3m CrN(100) on P4/nmm SrHCl(001)", "family": "junctions of semiconductors and insulators", "design": {"substrate": "SrHCl", "film": "CrN", "fit": 1}, "method": "One abrupt interface between two stoichiometric slabs in vacuum, at 0 K, with the film strained to the substrate. Indices are on the axes of each space group's standard setting. Each crystal was relaxed beforehand in r²SCAN+rVV10 in VASP. The learned potential PET-MAD ranked its faces and endings, and with D3 chose the arrangement, and but for magnetic metals and some other magnets set the film's thinning and inner displacements and each slab's far face, which DFT holds as they are. r²SCAN+rVV10 in our DFT code (PAW, 480 eV, dipole correction) relaxed up to 6 Å on each side of the interface, and the same atoms of each slab alone, for up to three pairs of endings. The values are those of the pair with the highest work of separation less the cost of its two cuts, which is the potential's less what the bare slabs gain in DFT. Band edges are those of the unstrained bulk crystals in HSE06, plus any spin–orbit shift from r²SCAN in VASP, lined up by the atoms' potentials in each slab's middle, and followed to the interface along any field there.", "check_against_measurements": {"summary": "The valence offsets were compared with published measurements on 103 pairs, whatever face was measured, and the conduction offsets on 40, many of them derived from measured gaps. They were 0.91 and 0.93 eV off (root mean square). Half of the valence offsets were within 0.38 eV, but 19 missed by over 1 eV, and the worst by 3.9 eV. Sorted afterwards, those with a face that is said to be made neutral by a partly filled plane, or with a warning of a field, did no better than predicting no change, and those with a gap of over 6 eV were about 1.2 eV off. The work and the dipole are unchecked. About a fifth of the library was added after this comparison: most of its magnets, ordered alloys and semimetals, every crystal of over 24 atoms, and those with Pr, Nd or a noble gas.", "properties": {"valence offset": {"bar": "missed, with a mean error in a change of 0.92 eV, against a bar of 0.35 and 1.76 for predicting no change", "least_change_taken_as_resolved": "0.95 eV"}, "conduction offset": {"bar": "missed, with a mean error in a change of 0.70 eV, against a bar of 0.35 and 1.42 for predicting no change", "least_change_taken_as_resolved": "0.95 eV"}}}, "known_limit": "Our DFT code often warns that a k-mesh, which is shifted off Γ, lacks the crystal's symmetry. For 107 bulk crystals with that warning, the HSE06 gaps were within 0.1 eV of VASP's. Its effect on the slabs is untested.", "warnings": ["Real CrN has another antiferromagnetic order than this one.", "HSE06 can miss a magnet's gap by over 1 eV. It makes those of iron(III)'s and chromium(III)'s oxides too wide, and those of manganese(II)'s compounds too narrow.", "Nothing tests how far the two crystals would react in time, or whether this interface could be grown. Other faces, endings or oxygen contents can give very different values."], "caution": "Some of these results are doubtful; see the notes after them.", "substrate": {"formula": "SrHCl", "space_group": "P4/nmm", "lattice_lengths_A": [4.085, 4.085, 6.942], "face": "(001)", "cells_in_the_ending": 1, "outer_planes_before_relaxing": "Cl, Sr at 1.0 Å, H₂ at 2.4 Å", "on_the_relaxed_bare_face": "each element's outermost atom lies at a depth of 0.0 Å for Cl, 1.1 Å for Sr and 2.5 Å for H", "hse06_gap_eV": 5.04, "r2scan_rvv10_gap_without_spin_orbit_coupling_eV": 4.34, "spin_orbit_coupling_included": true, "bare_ionisation_energy_eV": 6.93, "bare_electron_affinity_eV": 1.88}, "film": {"formula": "CrN", "space_group": "Fm-3m", "lattice_lengths_A": [4.15, 4.15, 4.15], "face": "(100)", "cells_in_the_ending": 1, "outer_planes_before_relaxing": "Cr₂N₂, Cr₂N₂ at 2.1 Å", "on_the_relaxed_bare_face": "each element's outermost atom lies at a depth of 0.0 Å for N and 0.1 Å for Cr", "space_group_note": "The group is that without the spins. The cell was relaxed in a magnetic order of lower symmetry.", "note": "The lattice lengths are the unstrained crystal's, and the bare levels the strained film's.", "hse06_gap_eV": 1.62, "r2scan_rvv10_gap_without_spin_orbit_coupling_eV": 0.29, "spin_orbit_coupling_included": false, "bare_ionisation_energy_eV": 4.85, "bare_electron_affinity_eV": 3.23}, "fit": "2 cells of CrN(100) on 2 of SrHCl(001), with [011] along [110], in 33.4 Å² and 124 atoms; the film is strained by +0.2% and −3.2% in the plane and +1.7% along its normal", "values": {"valence_offset_eV": 2.58, "conduction_offset_eV": -0.84, "work_of_separation_J_per_m2": 0.52, "shortest_distance_across_A": 2.6, "interface_dipole_eV": 0.51, "alignment": "straddling (type I), with the lower conduction edge in CrN and the higher valence edge in CrN"}, "standard_errors": {}, "definitions": {"valence_offset_eV": "The film's valence edge less the substrate's.", "conduction_offset_eV": "The film's conduction edge less the substrate's.", "work_of_separation_J_per_m2": "The energy to part the interface into two relaxed slabs, with the film still strained.", "shortest_distance_across_A": "The shortest distance between an atom of the substrate and one of the film.", "interface_dipole_eV": "How far joining raises the film's levels against the substrate's, from where a common vacuum level puts them."}, "search": ["the learned potential PET-MAD, with D3's dispersion, relaxed 32 placings, and has a work of separation of 0.46 J/m² for this one", "SrHCl ends, before relaxing and in one cell of its face, in Cl, Sr at 1.0 Å, H₂ at 2.4 Å", "CrN ends, before relaxing and in one cell of its face, in Cr₂N₂, Cr₂N₂ at 2.1 Å", "the potential has no spin, and was given Al in place of Cr", "in the search, magnetic CrN kept its bulk's structure throughout"], "other_endings": [], "bonding": "shortest distance across 2.60 Å (Cr–Cl, the film's atom first); contacts within 1.17 times their covalent radii and 0.7 Å of both atoms' shortest: Cr–Cl 6.0 per nm² at 2.60 Å, Cr–Sr 6.0 per nm² at 3.75 Å", "magnetism": ["bulk CrN is antiferromagnetic, with 2.8 µB on Cr, which came lowest from 3 collinear starts in VASP's r²SCAN before it was relaxed, by 23 meV for each magnetic atom; longer and non-collinear orders weren't tried, and the real crystal's may differ", "in our DFT code's spheres, which differ from VASP's, its magnetic atoms nearest the interface have 2.2 to 2.3 µB on Cr, against 2.3 µB on Cr at the bare face; inside the slab they have 2.3 µB on Cr", "CrN's cells are counted as magnetic ones, and its slab's moments needn't cancel", "with spins started as in the bulk, the joined cell has 0.0 µB, and its parts 0.0"], "moments_of_the_structures_atoms_bohr_magnetons": [-0.0, -0.0, -0.0, -0.0, 0.0, 0.0, -0.0, -0.0, -0.0, -0.0, -0.0, 0.0, 0.0, 0.0, 0.0, 0.0, -0.0, -0.01, -0.0, 0.0, 0.0, 0.0, 0.0, -0.0, -0.0, 0.0, -0.0, -0.0, 0.0, -0.0, -0.0, -0.0, -0.0, -0.0, 0.0, 0.01, 2.37, -0.01, -2.37, 0.01, 2.31, 0.04, -2.31, -0.04, 2.33, -0.0, -2.33, 0.0, 2.33, -0.0, -2.33, 0.0, 2.33, 0.0, -2.33, -0.0, 2.33, -0.0, -2.33, -0.0, 2.33, 0.0, -2.33, -0.0, 2.32, 0.0, -2.32, -0.0, 2.32, -0.0, -2.31, 0.0, 2.26, -0.04, -2.26, 0.02, 2.34, -0.0, -2.2, 0.0, 2.37, -0.01, -2.37, 0.01, 2.31, 0.04, -2.31, -0.04, 2.33, -0.0, -2.33, 0.0, 2.33, -0.0, -2.33, 0.0, 2.33, 0.0, -2.33, -0.0, 2.33, 0.0, -2.33, 0.0, 2.33, 0.0, -2.33, -0.0, 2.32, 0.0, -2.32, -0.0, 2.31, -0.0, -2.32, 0.0, 2.26, -0.02, -2.26, 0.04, 2.2, -0.0, -2.34, 0.0], "structure": {"cell_A": [[4.085, 4.085, 0.0], [-4.085, 4.085, 0.0], [0.0, 0.0, 56.0]], "symbols": "Cl Sr H H Sr Cl Cl Sr H H Sr Cl Cl Sr H H Sr Cl Cl Sr H H Sr Cl Cl Sr H H Sr Cl Cl Sr H H Sr Cl Cr N Cr N Cr N Cr N Cr N Cr N Cr N Cr N Cr N Cr N Cr N Cr N Cr N Cr N Cr N Cr N Cr N Cr N Cr N Cr N Cr N Cr N Cr N Cr N Cr N Cr N Cr N Cr N Cr N Cr N Cr N Cr N Cr N Cr N Cr N Cr N Cr N Cr N Cr N Cr N Cr N Cr N Cr N Cr N", "substrate_atoms": 36, "positions_from_the_learned_potential_A": [[-2.04, 4.09, 6.64], [0.0, 2.05, 7.75], [0.0, 0.0, 9.16], [2.04, 2.04, 9.16], [-2.04, 4.09, 10.55], [0.0, 2.04, 11.6], [-2.04, 4.08, 13.66], [0.0, 2.04, 14.7], [0.0, 0.0, 16.1], [2.04, 2.04, 16.1], [-2.04, 4.08, 17.51], [0.0, 2.04, 18.55], [-2.04, 4.08, 20.6], [0.01, 2.05, 21.64], [-4.08, 4.09, 23.04], [-2.03, 6.13, 23.04], [-2.03, 4.09, 24.44], [0.01, 2.04, 25.47], [2.04, 4.09, 6.64], [0.0, 6.13, 7.75], [0.0, 4.09, 9.16], [2.04, 6.13, 9.16], [2.04, 4.09, 10.55], [0.0, 6.13, 11.6], [2.04, 4.08, 13.66], [0.0, 6.13, 14.7], [0.0, 4.08, 16.1], [2.04, 6.13, 16.1], [2.04, 4.08, 17.51], [0.0, 6.13, 18.55], [2.04, 4.08, 20.6], [0.01, 6.13, 21.64], [0.01, 4.09, 23.04], [-2.04, 2.05, 23.04], [2.06, 4.09, 24.45], [0.02, 6.13, 25.46], [-0.72, 6.88, 49.36], [-2.76, 2.79, 49.36], [1.32, 4.84, 49.36], [-0.72, 0.75, 49.36], [-2.69, 2.72, 47.25], [1.4, 4.76, 47.25], [-0.64, 0.68, 47.25], [-0.64, 6.8, 47.25], [1.47, 4.69, 45.15], [-0.57, 0.6, 45.15], [-0.57, 6.73, 45.15], [-2.61, 2.65, 45.15], [-0.5, 0.53, 43.04], [-0.5, 6.66, 43.04], [-2.54, 2.57, 43.04], [1.55, 4.61, 43.04], [-0.42, 6.58, 40.93], [-2.47, 2.5, 40.93], [1.62, 4.54, 40.93], [-0.42, 0.46, 40.93], [-2.39, 2.42, 38.82], [1.69, 4.47, 38.82], [-0.35, 0.38, 38.82], [-0.35, 6.51, 38.82], [1.77, 4.39, 36.72], [-0.27, 0.31, 36.72], [-0.27, 6.43, 36.72], [-2.32, 2.35, 36.72], [-0.2, 0.23, 34.61], [-0.2, 6.36, 34.61], [-2.24, 2.28, 34.61], [1.84, 4.32, 34.61], [-0.13, 6.29, 32.5], [-2.17, 2.2, 32.5], [1.92, 4.24, 32.5], [-0.13, 0.16, 32.5], [-2.1, 2.13, 30.39], [1.99, 4.17, 30.39], [-0.05, 0.09, 30.39], [-0.05, 6.21, 30.39], [0.02, 2.05, 28.29], [-4.06, 4.1, 28.29], [-2.02, 4.1, 28.29], [-2.02, 2.05, 28.29], [-2.76, 4.84, 49.36], [-0.72, 4.84, 49.36], [-0.72, 2.79, 49.36], [1.32, 2.79, 49.36], [-0.64, 4.76, 47.25], [-0.64, 2.72, 47.25], [1.4, 2.72, 47.25], [-2.69, 4.76, 47.25], [-0.57, 2.65, 45.15], [1.47, 2.65, 45.15], [-2.61, 4.69, 45.15], [-0.57, 4.69, 45.15], [1.55, 2.57, 43.04], [-2.54, 4.61, 43.04], [-0.5, 4.61, 43.04], [-0.5, 2.57, 43.04], [-2.47, 4.54, 40.93], [-0.42, 4.54, 40.93], [-0.42, 2.5, 40.93], [1.62, 2.5, 40.93], [-0.35, 4.47, 38.82], [-0.35, 2.42, 38.82], [1.69, 2.42, 38.82], [-2.39, 4.47, 38.82], [-0.27, 2.35, 36.72], [1.77, 2.35, 36.72], [-2.32, 4.39, 36.72], [-0.27, 4.39, 36.72], [1.84, 2.28, 34.61], [-2.24, 4.32, 34.61], [-0.2, 4.32, 34.61], [-0.2, 2.28, 34.61], [-2.17, 4.24, 32.5], [-0.13, 4.24, 32.5], [-0.13, 2.2, 32.5], [1.92, 2.2, 32.5], [-0.05, 4.17, 30.39], [-0.05, 2.13, 30.39], [1.99, 2.13, 30.39], [-2.1, 4.17, 30.39], [2.06, 4.1, 28.29], [-2.02, 6.14, 28.29], [0.02, 6.14, 28.29], [0.02, 4.1, 28.29]], "relaxed_positions_A": [[-2.04, 4.09, 6.64], [0.0, 2.05, 7.75], [0.0, 0.0, 9.16], [2.04, 2.04, 9.16], [-2.04, 4.09, 10.55], [0.0, 2.04, 11.6], [-2.04, 4.08, 13.66], [0.0, 2.04, 14.7], [0.0, 0.0, 16.1], [2.04, 2.04, 16.1], [-2.04, 4.08, 17.51], [0.0, 2.04, 18.55], [-2.04, 4.08, 20.6], [-0.0, 2.04, 21.64], [-4.09, 4.09, 23.06], [-2.04, 6.13, 23.06], [-2.04, 4.09, 24.47], [0.0, 2.05, 25.47], [2.04, 4.09, 6.64], [0.0, 6.13, 7.75], [0.0, 4.09, 9.16], [2.04, 6.13, 9.16], [2.04, 4.09, 10.55], [0.0, 6.13, 11.6], [2.04, 4.08, 13.66], [0.0, 6.13, 14.7], [0.0, 4.08, 16.1], [2.04, 6.13, 16.1], [2.04, 4.08, 17.51], [0.0, 6.13, 18.55], [2.04, 4.08, 20.6], [-0.0, 6.13, 21.64], [-0.0, 4.09, 23.06], [-2.04, 2.04, 23.06], [2.04, 4.09, 24.47], [0.0, 6.13, 25.47], [-0.73, 6.88, 49.08], [-2.77, 2.79, 49.08], [1.31, 4.83, 49.08], [-0.73, 0.75, 49.08], [-2.7, 2.72, 46.98], [1.39, 4.76, 46.98], [-0.66, 0.67, 46.98], [-0.66, 6.8, 46.98], [1.46, 4.68, 44.87], [-0.58, 0.6, 44.87], [-0.58, 6.73, 44.87], [-2.62, 2.64, 44.87], [-0.51, 0.53, 42.76], [-0.51, 6.65, 42.76], [-2.55, 2.57, 42.76], [1.53, 4.61, 42.76], [-0.43, 6.58, 40.65], [-2.48, 2.49, 40.65], [1.61, 4.54, 40.65], [-0.43, 0.45, 40.65], [-2.4, 2.42, 38.55], [1.68, 4.46, 38.55], [-0.36, 0.38, 38.55], [-0.36, 6.51, 38.55], [1.76, 4.39, 36.44], [-0.29, 0.3, 36.44], [-0.29, 6.43, 36.44], [-2.33, 2.35, 36.44], [-0.21, 0.23, 34.33], [-0.21, 6.36, 34.33], [-2.26, 2.27, 34.33], [1.83, 4.32, 34.33], [-0.13, 6.28, 32.25], [-2.18, 2.19, 32.26], [1.91, 4.23, 32.27], [-0.13, 0.15, 32.26], [-2.09, 2.11, 30.17], [1.97, 4.17, 30.17], [-0.05, 0.07, 30.17], [-0.06, 6.21, 30.14], [0.02, 2.04, 28.07], [-4.06, 4.09, 28.11], [-2.01, 4.07, 28.23], [-2.03, 2.04, 28.11], [-2.77, 4.83, 49.08], [-0.73, 4.83, 49.08], [-0.73, 2.79, 49.08], [1.31, 2.79, 49.08], [-0.66, 4.76, 46.98], [-0.66, 2.72, 46.98], [1.39, 2.72, 46.98], [-2.7, 4.76, 46.98], [-0.58, 2.64, 44.87], [1.46, 2.64, 44.87], [-2.62, 4.68, 44.87], [-0.58, 4.68, 44.87], [1.53, 2.57, 42.76], [-2.55, 4.61, 42.76], [-0.51, 4.61, 42.76], [-0.51, 2.57, 42.76], [-2.48, 4.54, 40.65], [-0.43, 4.54, 40.65], [-0.43, 2.49, 40.65], [1.61, 2.49, 40.65], [-0.36, 4.46, 38.55], [-0.36, 2.42, 38.55], [1.68, 2.42, 38.55], [-2.4, 4.46, 38.55], [-0.29, 2.35, 36.44], [1.76, 2.35, 36.44], [-2.33, 4.39, 36.44], [-0.29, 4.39, 36.44], [1.83, 2.27, 34.33], [-2.26, 4.32, 34.33], [-0.21, 4.32, 34.33], [-0.21, 2.27, 34.33], [-2.17, 4.23, 32.27], [-0.13, 4.24, 32.26], [-0.13, 2.19, 32.25], [1.91, 2.19, 32.26], [-0.05, 4.15, 30.17], [-0.06, 2.12, 30.14], [1.99, 2.11, 30.17], [-2.12, 4.17, 30.17], [2.07, 4.07, 28.23], [-2.03, 6.12, 28.11], [0.02, 6.12, 28.07], [0.02, 4.09, 28.11]], "largest_force_eV_per_A": 0.042}, "notes_on_the_results": {"warnings": ["Alone, the slab of CrN has states deep in its gap, as a face that isn't fully reconstructed does. Its bare levels, the dipole and the work may therefore be far from a real surface's, and so may the line-up where the crystals hardly bond.", "The joined cell has next to no gap in r²SCAN, so the offsets depend on how the states there are filled."]}, "run_times": ["structure search with the learned potential PET-MAD and D3 (124 atoms): 127 s on 16 vCPUs (AMD EPYC).", "r²SCAN+rVV10 potentials and edges of a bulk crystal in our DFT code, 2 runs (4 to 6 atoms): 5 to 6 s each on 16 vCPUs (AMD EPYC).", "HSE06 band edges of a bulk crystal in our DFT code, 2 runs (4 to 6 atoms): 14 to 26 s each on 16 vCPUs (Intel Xeon).", "r²SCAN+rVV10 relaxation of a slab in our DFT code, 3 runs (36 to 124 atoms): 28 to 2,050 s each on 16 vCPUs (AMD EPYC).", "r²SCAN+rVV10 single point of a slab in our DFT code, 3 runs (36 to 124 atoms): 10 to 256 s each on 16 vCPUs (AMD EPYC, Intel Xeon)."]}